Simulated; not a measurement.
{"property": "segregation of a dopant, solute or vacancy to a planar fault", "host": "InAs", "host_structure": "zinc-blende", "fault": "antiphase boundary on (1 1 0)", "guest": "interstitial Cu, at a charge of +1", "series": ["Interstitials at the antiphase boundary on (1 1 0) in zinc-blende InAs"], "definition": "A segregation energy is that of the cell with the guest at a site, less that with it at the reference, 6.1 Å from the fault's middle. A negative one means that the fault binds the guest. The two elements change places across the boundary, so that as built like atoms bond, as many of each. As the clean fault relaxed, its two sides moved 0.6 Å sideways from the ideal structure's. The cell has a uniform background of opposite charge, and no free carriers. The record is for this charge alone, which needn't be the stable one.", "method": "r²SCAN, with plane waves and PAW, in a fixed periodic cell of 128 sites, in which the faults lie 17 Å apart and the guest 10.6 Å from its images. The learned potential PET-MAD, which knows no charge, relaxed 29 starts, in the empty spheres and bonds near the fault and far from it. r²SCAN relaxed every atom from 23 starts, among them the potential's lowest forms, shaken and without symmetry. The plane waves faded out smoothly about a cutoff of 450 eV, with Gaussian smearing of 0.01 eV, and energies are taken to zero width. The k-mesh was 2×2×1, shifted off Γ. The DFT code's search for lower electronic states ran on each final structure, and included magnetic ones. HSE06 and PBEsol repeated the main sites as single points on r²SCAN's structures, at 360 and 360 eV. The structures were scaled by 0.996 for PBEsol, which brings the pure host to that functional's own volume. There is no spin–orbit coupling, and no vibration or temperature. Neighbours are listed out to 3.23 Å, or to 1.22 times the nearest one's distance if that is more.", "known_errors": "No segregation energy has been checked against a measurement. Wider or longer cells moved ten guests' energies by 0.003 eV (3%) on average, and at most by 0.019. A search with about three times the starts, and harder shakes, changed one of 32 cases drawn at random by over 0.01 eV: an interstitial H, by 0.08. None of those guests had a lone pair.", "segregation_energy_on_the_lowest_site_found_in_the_fault's_own_layers_eV": {"r2SCAN": -0.057, "HSE06": -0.046, "PBEsol": -0.049}, "agreement": "The methods agree on the sign. They span 0.011, or 22% of their mean size.", "sites": [{"height_ang": 0.0, "segregation_energy_eV": {"r2SCAN": 0.159}, "r2SCAN": {"neighbours_ang": "4 As at 2.494, 2 In at 2.645", "bader_charge_e": 0.24, "gap_on_a_mesh_that_misses_the_band_edges_eV": 0.9}}, {"height_ang": -0.59, "segregation_energy_eV": {"r2SCAN": 0.166}, "r2SCAN": {"neighbours_ang": "1 As at 2.465, 1 As at 2.563, 2 In at 2.728, 3 In at 2.855", "bader_charge_e": 0.08, "gap_on_a_mesh_that_misses_the_band_edges_eV": 0.8}}, {"height_ang": 1.42, "segregation_energy_eV": {"r2SCAN": 0.052}, "r2SCAN": {"neighbours_ang": "1 As at 2.402, 1 As at 2.427, 1 In at 2.604, 1 In at 2.689, 1 In at 2.716, 1 As at 3.184", "bader_charge_e": 0.12, "gap_on_a_mesh_that_misses_the_band_edges_eV": 0.94}}, {"height_ang": 1.85, "segregation_energy_eV": {"r2SCAN": -0.057, "HSE06": -0.046, "PBEsol": -0.049}, "r2SCAN": {"neighbours_ang": "2 As at 2.489, 1 As at 2.553, 2 In at 2.775, 1 In at 2.841", "bader_charge_e": 0.19, "gap_on_a_mesh_that_misses_the_band_edges_eV": 0.92}}, {"height_ang": 2.61, "segregation_energy_eV": {"r2SCAN": 0.123}, "r2SCAN": {"neighbours_ang": "2 As at 2.444, 1 As at 2.541, 1 In at 2.698, 2 In at 2.798", "bader_charge_e": 0.21, "gap_on_a_mesh_that_misses_the_band_edges_eV": 0.88}}, {"height_ang": 3.29, "segregation_energy_eV": {"r2SCAN": 0.073}, "r2SCAN": {"neighbours_ang": "1 As at 2.420, 1 As at 2.448, 1 As at 2.559, 2 In at 2.732, 1 In at 2.827", "bader_charge_e": 0.19, "gap_on_a_mesh_that_misses_the_band_edges_eV": 0.95}}, {"height_ang": 3.98, "segregation_energy_eV": {"r2SCAN": 0.011}, "r2SCAN": {"neighbours_ang": "1 As at 2.456, 2 As at 2.468, 1 In at 2.765, 2 In at 2.790", "bader_charge_e": 0.2, "gap_on_a_mesh_that_misses_the_band_edges_eV": 1.0}}, {"height_ang": -4.64, "segregation_energy_eV": {"r2SCAN": -0.037}, "r2SCAN": {"neighbours_ang": "1 As at 2.458, 2 As at 2.480, 3 In at 2.776", "bader_charge_e": 0.2, "gap_on_a_mesh_that_misses_the_band_edges_eV": 1.05}}, {"height_ang": 5.45, "segregation_energy_eV": {"r2SCAN": -0.042}, "r2SCAN": {"neighbours_ang": "1 As at 2.471, 1 As at 2.476, 1 As at 2.493, 1 In at 2.731, 1 In at 2.775, 1 In at 2.836", "bader_charge_e": 0.2, "gap_on_a_mesh_that_misses_the_band_edges_eV": 1.12}}, {"height_ang": -5.49, "segregation_energy_eV": {"r2SCAN": 0.003}, "r2SCAN": {"neighbours_ang": "1 As at 2.575, 1 As at 2.583, 1 As at 2.640, 1 As at 2.654, 1 In at 3.037, 2 In at 3.054, 1 In at 3.171, 1 In at 3.210, 1 In at 3.223", "bader_charge_e": 0.27, "gap_on_a_mesh_that_misses_the_band_edges_eV": 1.03}}, {"height_ang": -6.07, "role": "the reference", "stands_at_eV": 0.0, "r2SCAN": {"neighbours_ang": "2 As at 2.495, 1 As at 2.500, 2 In at 2.772, 1 In at 2.788", "bader_charge_e": 0.21, "gap_on_a_mesh_that_misses_the_band_edges_eV": 1.09}}, {"height_ang": -7.5, "segregation_energy_eV": {"r2SCAN": 0.044}, "r2SCAN": {"neighbours_ang": "1 As at 2.583, 1 As at 2.621, 2 As at 2.631, 2 In at 3.028, 1 In at 3.084, 1 In at 3.148, 2 In at 3.219", "bader_charge_e": 0.28, "gap_on_a_mesh_that_misses_the_band_edges_eV": 1.06}}, {"height_ang": 8.32, "segregation_energy_eV": {"r2SCAN": 0.007}, "r2SCAN": {"neighbours_ang": "3 As at 2.473, 1 In at 2.766, 2 In at 2.781", "bader_charge_e": 0.2, "gap_on_a_mesh_that_misses_the_band_edges_eV": 1.14}}], "clean_fault_r2SCAN": {"energy_mJ_per_m2": 436, "expansion_along_the_normal_ang": 0.04, "volume_for_each_site_ang3": 28.57}, "perfect_crystal_r2SCAN": {"space_group": "F-43m (216)", "unstrained_cell_to_which_the_indices_refer": {"a_ang": 6.109, "b_ang": 6.109, "c_ang": 6.109, "alpha": 90.0, "beta": 90.0, "gamma": 90.0}, "bulk_modulus_at_fixed_shape_and_sites_GPa": 57, "unstrained_gap_eV": 0.09}, "structures_r2SCAN": {"about": "The atoms are those nearest the guest, in Å from it, with z along the fault's normal.", "cell_ang": [[8.64, -6.109, 0.0], [8.64, 6.109, 0.0], [0.0, 0.0, 34.639]], "at_a_height_of_1.85_ang": ["Cu 0.000 0.000 0.000", "As 2.143 -0.998 -0.777", "As -2.143 -0.998 -0.778", "As 0.000 2.101 1.450", "In -2.265 0.622 1.476", "In 2.266 0.622 1.476", "In 0.000 -2.712 -0.845", "In 0.000 1.682 -2.944", "In 0.000 3.477 -0.829", "As -2.168 0.112 -2.975", "As 2.169 0.112 -2.975", "As 0.000 -3.987 1.466", "As -2.166 -0.961 3.578", "As 2.166 -0.961 3.578", "In 0.000 -2.483 3.633"], "at_the_reference": ["Cu 0.000 0.000 0.000", "As -2.148 1.050 0.715", "As 2.148 1.049 0.714", "As 0.001 -1.979 -1.528", "In -2.251 -0.455 -1.552", "In 2.253 -0.456 -1.552", "In 0.001 2.715 0.631", "As 0.001 -2.004 2.772", "In 0.001 -3.533 0.628", "In -2.177 -0.507 2.898", "In 2.178 -0.507 2.899", "As -2.164 1.085 -3.676", "As 2.166 1.085 -3.676", "As 0.001 4.145 -1.568", "In 0.001 2.605 -3.727"]}, "run_times": ["r²SCAN relaxation of the perfect crystal, in the DFT code (2 atoms): 10 s on 8 vCPUs (AMD EPYC).", "a search of a boundary's structures on the learned potential PET-MAD (32 atoms): 30 s on 16 vCPUs (AMD EPYC).", "r²SCAN relaxation of a fault, with single points of it and of the perfect crystal, in the DFT code (32 atoms): 606 s on 16 vCPUs (AMD EPYC 9755).", "a search of a guest's sites and forms on the learned potential PET-MAD (128 atoms): 166 s on 16 vCPUs (AMD EPYC).", "r²SCAN runs of the wide cell without a guest, in the DFT code, 2 runs (128 atoms): 21 to 507 s each on 16 vCPUs (AMD EPYC, Intel Xeon).", "r²SCAN relaxation and single point of a guest at one site, in the DFT code, 23 runs (129 atoms): 452 to 1,890 s each on 16 vCPUs (AMD EPYC, Intel Xeon).", "HSE06 single points on r²SCAN's structures, in the DFT code (129 atoms): 46 s on one H100.", "PBEsol search for the perfect crystal's volume, in the DFT code (2 atoms): 4 s on 8 vCPUs (AMD EPYC).", "PBEsol single points on r²SCAN's structures, in the DFT code, 2 runs (129 atoms): 259 to 278 s each on 16 vCPUs (Intel Xeon)."]}